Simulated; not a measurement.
{"property": "ideal compressive strength", "host": "CoAl", "host_structure": "B2", "load": "compression along [1 1 1]", "series": ["Ideal strengths of B2 CoAl", "The ideal strength of B2 crystals in compression along [1 1 1]"], "definition": "The crystal is shortened along [1 1 1], which is z, with its atoms and the other five stresses relaxed. The stress and strain along z count as positive in compression. The x axis is along [1 -1 0]. The ideal strength is the first peak of the true stress against the engineering strain, along a path that keeps the cell's periodicity and the symmetry that the load leaves. It is an upper bound for a crystal with no defects, and real ones usually fail far below it.", "method": "r²SCAN, PBEsol and RPBE each relaxed the crystal and followed its own path, in VASP 6.6.1 (a patched build), in a cell of 2 atoms with 6,750 k-points and Methfessel–Paxton smearing of 0.2 eV. All values are from plane waves to 600 eV and the PAW datasets Co_sv_GW and Al. Stresses were corrected for the basis's Pulay stress. An optimiser of ours relaxed whatever the load's symmetry leaves free, until what was left should change the stress by about 1% or 0.02 GPa, though a point, even the peak, can be some 6% high where the crystal is about to give way. A fall of under 2% or 0.12 GPa isn't counted as a peak. The peak is the highest calculated point, so its strain can be off by half a step, and its stress can be about 2% low. The runs had no spin, and at the highest stress a start from parallel moments found no lower state. r²SCAN's path was tested near its highest stress, and further back if it was unstable there. The test took the phonons by finite displacements (Phonopy), at the 16 wavevectors of a supercell of 32 atoms with 216 k-points, and long waves in every direction from the elastic constants under that stress. It misses instabilities at other wavevectors, and any that has healed by that strain. Wavevectors are in the conventional cell's reciprocal vectors. A long wave's stiffness isn't given where a phonon at Γ is imaginary. There is no spin–orbit coupling, zero-point motion or temperature.", "known_errors": "Values of this sort haven't been checked against measurements. In a sample of cases, a finer k-mesh with less smearing moved most peaks by under 1%, but several metals' by up to 7%. Where a curve pauses, the mesh can also decide whether that pause counts as the first peak, and so change the value severalfold. Single points in a second code, our DFT code, on the same structures gave most peak stresses within 2%, and all over 1 GPa within 6%. A metal's first slope is less certain than its peak. ", "doubts": ["Some of these results are doubtful; see the notes after them."], "peak_stress_GPa": {"r2SCAN": null, "PBEsol": null, "RPBE": null}, "agreement": "Fewer than two methods gave a value.", "strain_at_the_peak_percent": {"r2SCAN": null, "PBEsol": null, "RPBE": null}, "how_the_path_ends": {"r2SCAN": "The stress hadn't clearly fallen at a strain of 30.0%, where the path was ended. Its highest was 413.6 GPa.", "PBEsol": "The stress hadn't clearly fallen at a strain of 30.0%, where the path was ended. Its highest was 410.1 GPa.", "RPBE": "The stress hadn't clearly fallen at a strain of 30.0%, where the path was ended. Its highest was 370.3 GPa."}, "earlier_instability": "In r²SCAN the path becomes unstable at about 17.9% strain and 151.9 GPa, which is 37% of its highest stress, by a long elastic wave that runs along about (0, -0.1, 1) in x, y and z and moves the atoms along (-1, 0, 0). Beyond that the crystal would leave this path. It may fail there, or turn into a less symmetric form that carries more, which wasn't followed.", "unstrained_crystal": {"space_group": "Pm-3m (221)", "conventional_cell_to_which_the_indices_refer": {"r2SCAN": {"a_ang": 2.82}, "PBEsol": {"a_ang": 2.824}, "RPBE": {"a_ang": 2.873}}, "modulus_under_this_load_from_the_elastic_constants_r2SCAN_GPa": 388, "the_same_from_a_parabola_through_the_path's_first_three_points_r2SCAN_GPa": 389, "structure_r2SCAN": {"cell_ang": [[1.994, 1.151, 1.628], [-1.994, 1.151, 1.628], [0.0, -2.302, 1.628]], "atoms_ang": ["Co 0.000 0.000 0.000", "Al 0.000 0.000 2.442"]}}, "path_r2SCAN": {"columns": ["strain_percent", "stress_GPa", "energy_meV_per_atom", "volume_change_percent", "strain_along_x_percent", "strain_along_y_percent", "the_Co–Al_bond_that_stretches_most_ang"], "rows": ["0.0 | 0.0 | 0.0 | 0.0 | 0.0 | 0.0 | 2.442", "0.8 | 3.22 | 0.9 | -0.5 | 0.1 | 0.1 | 2.443", "2.0 | 8.5 | 6.0 | -1.3 | 0.4 | 0.4 | 2.444", "4.0 | 18.6 | 25.1 | -2.7 | 0.7 | 0.7 | 2.446", "6.0 | 30.5 | 60.0 | -4.0 | 1.1 | 1.1 | 2.449", "8.0 | 44.3 | 113.5 | -5.3 | 1.4 | 1.4 | 2.453", "10.0 | 60.5 | 189.1 | -6.7 | 1.8 | 1.8 | 2.456", "12.0 | 79.2 | 290.6 | -8.1 | 2.2 | 2.2 | 2.459", "14.0 | 100.8 | 422.4 | -9.5 | 2.6 | 2.6 | 2.463", "16.0 | 125.3 | 589.2 | -10.9 | 3.0 | 3.0 | 2.468", "18.0 | 152.9 | 796.0 | -12.3 | 3.4 | 3.4 | 2.473", "20.0 | 184.4 | 1049.4 | -13.6 | 3.9 | 3.9 | 2.48", "22.0 | 220.0 | 1356.0 | -15.0 | 4.4 | 4.4 | 2.486", "24.0 | 258.9 | 1722.6 | -16.2 | 5.0 | 5.0 | 2.496", "26.0 | 302.3 | 2157.9 | -17.2 | 5.8 | 5.8 | 2.509", "28.0 | 352.8 | 2673.5 | -18.3 | 6.5 | 6.5 | 2.522", "30.0 | 413.6 | 3285.1 | -19.5 | 7.2 | 7.2 | 2.534"]}, "tests_of_stability_r2SCAN": {"columns": ["strain_percent", "lowest_phonon", "stiffness_of_the_softest_long_wave_GPa"], "rows": ["12.0 | 4.99 THz at q = (0.25, 0.25, 0.25) | 77.6", "18.0 | 2.14 THz at q = (0.25, 0.25, 0.25) | -0.9", "20.0 | 2.51i THz at q = (0.25, 0.25, 0.25) | -36.7", "30.0 | 10.96i THz at q = (0.25, 0.25, 0.25) | –"]}, "path_PBEsol_strain_percent_and_stress_GPa": "0.0 0.01; 0.8 3.0; 2.0 7.93; 4.0 17.4; 6.0 28.6; 8.0 41.9; 10.0 57.6; 12.0 75.7; 14.0 96.6; 16.0 120.5; 18.0 147.8; 20.0 179.2; 22.0 214.3; 24.0 253.2; 26.0 297.4; 28.0 348.7; 30.0 410.1", "path_RPBE_strain_percent_and_stress_GPa": "0.0 -0.05; 0.8 2.67; 2.0 7.04; 4.0 15.5; 6.0 25.5; 8.0 37.4; 10.0 51.4; 12.0 67.8; 14.0 86.7; 16.0 108.3; 18.0 133.1; 20.0 161.6; 22.0 193.7; 24.0 229.1; 26.0 269.1; 28.0 315.3; 30.0 370.3", "at_the_highest_stress_r2SCAN": {"space_group": "R-3m (166)", "stresses_xx_yy_zz_yz_xz_xy_GPa_tension_positive": [0.17, 0.17, -413.6, 0.0, 0.0, 0.0], "bonds_in_the_cell_with_their_lengths_unstrained_and_here_ang": ["6 Co–Al: 2.44 to 2.53", "3 Co–Co: 2.82 to 2.72", "3 Al–Al: 2.82 to 2.72", "2 Co–Al: 2.44 to 1.71"], "structure": {"cell_ang": [[2.138, 1.234, 1.14], [-2.138, 1.234, 1.14], [0.0, -2.469, 1.14]], "atoms_ang": ["Co 0.000 0.000 0.000", "Al 0.000 0.000 1.709"]}}, "notes_on_the_results": {"doubts": ["That order isn't included."]}, "run_times": ["r²SCAN relaxation of the crystal, in VASP (2 atoms): 185 s on 16 vCPUs (Intel Xeon).", "r²SCAN relaxations along the path, in VASP (2 atoms): 637 s on 16 vCPUs (AMD EPYC).", "r²SCAN single point at the peak, and a trial of moments, in VASP (2 atoms): 126 s on 16 vCPUs (AMD EPYC).", "r²SCAN phonons and stiffness of the unstrained crystal, in VASP (32 atoms): 1,684 s on 32 vCPUs (AMD EPYC).", "r²SCAN phonons and stiffness of the strained crystal, in VASP, 4 runs (32 atoms): 3,365 to 4,541 s each on 32 vCPUs (AMD EPYC, Intel Xeon).", "PBEsol relaxation of the crystal, in VASP (2 atoms): 27 s on 16 vCPUs (Intel Xeon).", "PBEsol relaxations along the path, in VASP (2 atoms): 259 s on 16 vCPUs (AMD EPYC).", "RPBE relaxation of the crystal, in VASP (2 atoms): 32 s on 16 vCPUs (Intel Xeon).", "RPBE relaxations along the path, in VASP (2 atoms): 273 s on 16 vCPUs (Intel Xeon)."]}